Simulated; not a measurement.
{"formula": "AgH4F5", "space_group": "I4_1/a", "property": "effective masses", "method": {"name": "r²SCAN without spin–orbit coupling or phonons, as the bare bands' conductivity masses, averaged over each edge's carriers at 300 K", "program": "The DFT code and BoltzTraP2 26.3.1", "known_error": "We have no test on bands as narrow as its holes', whose masses depend strongly on the functional, and whose real carriers often hop as small polarons, while in our tests the electrons' masses of 12 semiconductors were 8% off HSE06's."}, "notes": ["A carrier's mass is the harmonic mean over directions.", "The distance to the next band is the least at one k-point, among the states within 0.1 eV of the edge.", "A density-of-states mass gives the effective density of states at 300 K, and can lie under the conductivity mass where a band isn't parabolic.", "Values are capped at 50 mₑ. A heavier mass is only rough, and the interpolation's noise can make it far too light.", "The remaining notes are on the crystal's structure and ground state.", "r²SCAN puts Cu's and Ag's filled d levels too high, so such a compound's gap is typically 1 to 2 eV too narrow, and can close."], "values": {"electron_mass_mₑ": 0.64, "electron_masses_by_direction_mₑ": {"in the ab plane": 0.65, "along c": 0.62}, "electron_density_of_states_mass_mₑ": 0.64, "effective_density_of_conduction_states_at_300_K_per_cm3": 1.3e+19, "conduction_bottom_at": "Γ", "distance_to_the_next_conduction_band_eV": 3.01, "hole_mass_mₑ": 29, "hole_masses_by_direction_mₑ": {"in the ab plane": "over 50", "along c": 14}, "hole_density_of_states_mass_mₑ": 21, "effective_density_of_valence_states_at_300_K_per_cm3": 2.3e+21, "valence_top_at": "Γ", "distance_to_the_next_valence_band_eV": 0.0}, "structure": {"origin_choice": 2, "cell": {"a": 5.989, "c": 12.173}, "sites": [["Ag", "4a", 0, 0.25, 0.125], ["H", "16f", 0.1237, 0.0874, 0.6898], ["F", "4b", 0, 0.25, 0.625], ["F", "16f", 0.2115, 0.4813, 0.2679]], "relaxed_in": "r²SCAN", "starting_structure": "a guess, made by putting other elements into another crystal's structure, and relaxing or resizing it with learned potentials"}, "ground_state": {"method": "r²SCAN", "program": "dft", "energy_above_hull_meV_per_atom": 1, "magnetic_order": "none"}, "notes_on_the_results": {"notes": ["Holes, whose edge lies at Γ: 58 mₑ in the ab plane and 14.3 along c, with a harmonic mean of 28.8. Their density-of-states mass, with all bands and valleys, is 20.6 mₑ. At the edge's own wavevector, the next band lies 0.15 eV lower. Among the states within 0.1 eV of the edge, that vertical distance falls to zero."]}, "run_times": {"this_property": ["r²SCAN single point with band energies (20 atoms, 4×4×4 k-mesh, bands at 39 k-points): 11 s on 4 vCPUs (AMD EPYC).", "r²SCAN single point with band energies, 4 runs (20 atoms, 4×4×4 k-mesh): from 3 s (bands at 84 k-points) to 6 s (bands at 320 k-points) on 16 vCPUs, summing to 21 s.", "BoltzTraP2, band interpolation and Boltzmann transport (20 atoms, 7 bands, 224 irreducible k-points): 5 s on 4 vCPUs (Intel Xeon).", "Together these used 6.7 vCPU-minutes."]}}